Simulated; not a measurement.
{"property": "nucleation of a metal on a surface: a small cluster, flat against heaped", "metal": "Mo", "atoms": 3, "substrate": "fluorinated α-Al₂O₃(0001), with 15.3 bridging F per nm²", "series": ["Mo clusters on fluorinated α-Al₂O₃(0001), with 15.3 bridging F per nm², by the number of atoms", "Clusters of 3 atoms on fluorinated α-Al₂O₃(0001), with 15.3 bridging F per nm², by the metal", "Clusters of 3 Mo atoms, by the substrate"], "slab": "The slab was cut from the bulk crystal, with 4 Al–O₃–Al layers, of which the lowest is held. Each outer Al and its three O were replaced by three F. Its back has the same ending, which is held too. Its cell has 126 atoms.", "method": "Plane-wave PAW DFT, with a dipole correction, a 2×2 k-mesh and 0.03 eV of Gaussian smearing, from which the energies are extrapolated to none. r²SCAN+rVV10 (cutoff 570 eV) chose the structures. PBEsol (510 eV) and rev-vdW-DF2 (510 eV) relaxed those again wherever they give a value, with no wider search. All are on r²SCAN+rVV10's lattice. In the DFT code each final energy had a search for lower electronic states with collinear spins, which doesn't try every magnetic order. There is no spin–orbit, zero-point or thermal term, and no vibrations were calculated. The free atom is in each method's lowest state, which needn't be the real atom's.", "search": "The learned potentials PET-MAD-S v1.6.0 and PET-OMat-S v1.0.0 (with D3) and a third one relaxed 346 random, grown and altered starts, and any that split or came within 4.3 Å of its periodic image was dropped. r²SCAN+rVV10 at 450 eV on a 1×1 k-mesh shifted off Γ began to relax 15 of their low structures, and went on with 8, of which 4 had the full settings. A potential also chose some of the relaxations' steps, but every structure here ends on DFT's own forces (at most 0.06 eV/Å, or 0.08 in the other relaxed methods).", "definitions": "A cluster is heaped if an atom sits on top of others, or stands over 1.2 Å above one and clearly further from the slab, so an upright one counts. Any other is called flat, and can be tilted, puckered or even three-dimensional. Either may be a saddle. One under which a bond of the slab has parted counts apart, as reacted. Reactions, alloying and defects weren't searched for. But for their difference, the energies are of the lower of flat and heaped, and a positive binding is a gain.", "known_errors": "This method missed our own marks against measurements. In r²SCAN+rVV10, dimers' binding on metals had a median error of 47% (0.09 eV; always guessing the measured median gives 34%), too strong in 6 of 14, with the right sign in 10 of 11 changes over 0.1 eV. Lone atoms' binding, nearly all on metals, had a median error of 26% (0.53 eV; always guessing the measured median gives 15%), too strong in 21 of 26, with the right sign in 48 of 62 changes over 0.1 eV. Whether the flat cluster of six is the lower gave the observed wetting in 50 of 59 pairs, and wrongly said 'wets' in 9 and 'does not wet' in 0, while guessing that metals alone are wetted gets 50. No nitride, silica or passivated face was among these. A search of twice the effort from another seed, on 25 random pairs of this sort, ended over 0.1 eV lower for 8 of 129 structures and as much higher for 1 (by at most 1.2 eV, or 11% of that one's binding against free atoms). It found 6 forms that the first hadn't, and missed 3. With a denser mesh (and a metal one layer thicker) or a wider sheet, the binding per atom of 12 clusters of four against free atoms moved by at most 0.09 eV (2%). Heaped less flat moved by at most 0.11 eV (10% of its mean size), but for one case whose new search missed the lowest heap, by 2.0 eV.", "note": "Its flat form's atoms differ in height by 1.1 Å, so that form isn't a level layer.", "energies_eV": {"heaped less flat, for the whole cluster (positive if flat is lower)": {"r²SCAN+rVV10": -0.02, "PBEsol": 0.02, "rev-vdW-DF2": 0.03}, "binding per atom, against lone adatoms": {"r²SCAN+rVV10": 1.37, "PBEsol": 2.53, "rev-vdW-DF2": 2.33}, "binding of the last atom, against a lone adatom": {"r²SCAN+rVV10": 1.56, "PBEsol": 2.93, "rev-vdW-DF2": 2.57}, "energy per atom over the bulk metal": {"r²SCAN+rVV10": 4.47, "PBEsol": 4.58, "rev-vdW-DF2": 4.29}, "binding per atom, against free atoms": {"r²SCAN+rVV10": 1.52, "PBEsol": 2.54, "rev-vdW-DF2": 2.47}}, "agreement_on_the_sign": {"heaped less flat, for the whole cluster (positive if flat is lower)": "too close to tell, as a value is within 0.05 eV of zero", "binding per atom, against lone adatoms": "all 3 methods agree"}, "structures_in_r²SCAN+rVV10": {"surface_cell_ang": [[12.58, 0.0], [-6.29, 10.89]], "flat": {"shape": "planar", "raised_atoms": 0, "distances_between_neighbours_ang": [2.11, 2.21, 2.41], "each_atom's_nearest_in_the_slab_ang": ["F 3.87", "F 2.60", "F 3.82"], "heights_over_the_clean_slab's_highest_atom_but_H_ang": [3.65, 2.59, 3.62], "largest_move_of_a_slab_atom_but_H_ang": 0.03, "bader_charge_e": 0.1, "atoms'_Hirshfeld_moments_muB": [0.9, -0.8, 1.9], "moment_of_the_cell_muB": 2.0, "highest_filled_and_lowest_empty_level_on_the_mesh_from_the_vacuum_eV": [-3.52, -2.4], "binding_within_the_cluster_lifted_off_and_frozen_eV": 4.11, "binding_of_that_frozen_cluster_to_the_slab_eV": 0.43, "distance_to_its_periodic_image_ang": 10.5, "atoms_from_its_middle_ang": ["Mo 0.56 -1.13 0.37", "Mo -0.96 -0.13 -0.70", "Mo 0.40 1.27 0.33"], "nearest_slab_atoms_ang": ["F -0.91 -0.45 -3.27"]}, "heaped": {"shape": "planar", "raised_atoms": 2, "distances_between_neighbours_ang": [2.11, 2.22, 2.44], "each_atom's_nearest_in_the_slab_ang": ["F 3.96", "F 2.62, F 3.01", "F 4.39"], "heights_over_the_clean_slab's_highest_atom_but_H_ang": [3.67, 2.3, 4.18], "largest_move_of_a_slab_atom_but_H_ang": 0.02, "bader_charge_e": 0.1, "atoms'_Hirshfeld_moments_muB": [0.9, 1.9, -0.9], "moment_of_the_cell_muB": 2.0, "highest_filled_and_lowest_empty_level_on_the_mesh_from_the_vacuum_eV": [-3.57, -2.45], "binding_within_the_cluster_lifted_off_and_frozen_eV": 4.11, "binding_of_that_frozen_cluster_to_the_slab_eV": 0.44, "distance_to_its_periodic_image_ang": 10.6, "atoms_from_its_middle_ang": ["Mo 0.78 1.04 0.28", "Mo -0.85 -0.16 -1.08", "Mo 0.07 -0.88 0.80"], "nearest_slab_atoms_ang": ["F -1.69 -1.12 -3.37", "F -0.61 1.76 -3.39", "F 1.33 -0.63 -3.40"]}}, "lone_adatom": {"binding_against_the_free_atom_eV": {"r²SCAN+rVV10": 0.15, "PBEsol": 0.01, "rev-vdW-DF2": 0.14}, "in_r²SCAN+rVV10": {"each_atom's_nearest_in_the_slab_ang": ["F 3.53"], "heights_over_the_clean_slab's_highest_atom_but_H_ang": [3.05], "largest_move_of_a_slab_atom_but_H_ang": 0.0, "bader_charge_e": 0.05, "atoms'_Hirshfeld_moments_muB": [5.9], "moment_of_the_cell_muB": 6.0, "highest_filled_and_lowest_empty_level_on_the_mesh_from_the_vacuum_eV": [-4.75, -1.79]}}, "free_atom's_unpaired_electrons": {"r²SCAN+rVV10": 6.0, "PBEsol": 6.0, "rev-vdW-DF2": 6.0, "HSE06+D3(BJ)": 6.0}, "bulk_metal_cohesive_energy_eV": {"r²SCAN+rVV10": 5.99, "PBEsol": 7.12, "rev-vdW-DF2": 6.76}, "clean_slab_in_r²SCAN+rVV10": {"band_edges_from_the_vacuum_on_a_3x3_mesh_through_Gamma_eV": [-9.32, -1.61]}, "other_runs": "Those of the lone adatom, the clean slab and the other references are in this pair's record of two atoms, and each smaller cluster's in its own.", "run_times": ["relaxations with a learned potential, and not DFT, 4 runs (129 atoms): 2 to 26 s each on one shared H100.", "search for a cluster's structures on the learned potential PET-MAD-S v1.6.0 (129 atoms): 957 s on 8 vCPUs (AMD EPYC).", "search for a cluster's structures on the learned potential PET-OMat-S v1.0.0 (129 atoms): 770 s on 8 vCPUs (AMD EPYC).", "r²SCAN+rVV10 points of a first look at a cluster, in the DFT code, 9 runs (129 atoms): 323 to 465 s each on 8 vCPUs (AMD EPYC 9755, Intel Xeon).", "r²SCAN+rVV10 points of a first look at a cluster (first steps chosen on PET-MAD-S v1.6.0, corrected to them), in the DFT code, 6 runs (129 atoms): 440 to 789 s each on 8 vCPUs (AMD EPYC 9755, Intel Xeon).", "r²SCAN+rVV10 points that relax a cluster, in the DFT code, 7 runs (129 atoms): 325 to 1,629 s each on 8 vCPUs (AMD EPYC 9755).", "r²SCAN+rVV10 points that relax a cluster (first steps chosen on PET-MAD-S v1.6.0, corrected to them), in the DFT code (129 atoms): 537 s on 8 vCPUs (AMD EPYC 9755).", "r²SCAN+rVV10 points that relax a cluster, with the search for lower states, in the DFT code, 4 runs (129 atoms): 1,911 to 4,140 s each on 16 vCPUs (Intel Xeon, Intel Xeon 6975P-C).", "PBEsol points that relax a cluster, with the search for lower states, in the DFT code, 2 runs (129 atoms): 768 to 776 s each on 16 vCPUs (Intel Xeon).", "rev-vdW-DF2 points that relax a cluster, with the search for lower states, in the DFT code, 2 runs (129 atoms): 421 to 998 s each on 16 vCPUs (AMD EPYC, Intel Xeon 6975P-C).", "r²SCAN+rVV10 single points of a cluster lifted off its slab, with the search for lower states, in the DFT code, 2 runs (3 atoms): 164 to 198 s each on 8 vCPUs (AMD EPYC 9755, Intel Xeon)."]}